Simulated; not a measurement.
{"title": "Br dissolved in RhSi, between its sites and at its vacancies", "series": ["Br in silicides, at vacancies", "Br in silicides, between the sites", "Light impurities in RhSi, at Rh vacancies", "Light impurities in RhSi, at Si vacancies", "Light impurities in RhSi, between the sites"], "method": "Plane-wave PAW DFT in VASP 6.6.1, in a neutral periodic cell of the ideal crystal, of fixed size, with no spin–orbit coupling. The supercells have no spin, though PBEsol tested the guest's main structures for a moment. The learned potentials PET-OMat-S 1.0 and PET-MAD-S 1.6 proposed structures and shaped the optimiser's steps, and give none of the values. r²SCAN relaxed them with quicker settings: a coarse 2×2×2 k-mesh, a smearing of 0.2 eV, a cutoff of 400 eV, and softer PAW datasets, some with fewer semicore shells. Those also gave the guest's force constants, by central differences with the host held still. Its final energies are single points at 500 eV, with the recommended or harder datasets, on a 5×5×5 mesh in the coarse mesh's density (Harris's energy), extrapolated from a smearing of 0.1 eV to none. For those each structure was given any symmetry that it had within 0.1 Å, and stretched to those datasets' lattice, which was relaxed at 800 eV. r²SCAN+rVV10, PBEsol and RPBE gave single points at those structures on the coarse mesh, stretched to each one's own lattice (for r²SCAN+rVV10 only to first order, by the pressure), and take r²SCAN's correction for the mesh and its force constants. Each relaxed its own gases and elements.", "search": "Each potential relaxed the guest from starts all over the crystal and within 2.8 Å of each vacancy, and shook the lowest forms. Forms with a neighbour of another element in the vacancy, and the guest at that neighbour's site, were also sought. r²SCAN screened the unlike low ones by single points, and relaxed the likeliest. A lower form can be missed, and the guest meets no other defect or guest. Twenty random cases were searched again, harder and from another seed but with the same potentials. They gave no lower interstitial, and one trap that was 0.04 eV lower. ", "definitions": "A solution energy is that of putting one guest atom in the crystal, in the lowest form found, and is positive where that costs energy. It's static unless it has the zero-point energies, of the guest and the gas alone. At a vacancy the guest may take the empty site or lie beside it, and the removed atom joins its own pure element (face-centred cubic Rh; diamond-cubic Si), so those energies are lower in a crystal that is poor in that element, and the sites are not for one equilibrium. A binding energy is that gained when an interstitial guest meets a vacancy that is already there. A solubility is the guests per host atom in equilibrium with 1 bar of each named gas, for an ideal gas and guests that don't meet. Above about −2 it only says how far the guest's activity must fall for the solution to be dilute, and any compound that the guest forms with the host would cap it. Values at a temperature count the guest's own harmonic vibrations and its equivalent places, but not the host's vibrations, expansion, melting or changes of phase, which can be worth a decade or two. A relaxation volume is the defect's swelling of the crystal at a fixed shape: the rise in the cell's pressure times its volume, over the bulk modulus for an even scaling of the perfect crystal. A free crystal's can differ much where the crystal is anisotropic or its atoms shift under pressure, and a small one even in sign. The strain energy is roughly what the even swelling would release, and hasn't been taken off.", "known_errors": "We found no sound measurement for this sort of guest and host, so these values are unchecked. In tests, a still finer mesh moved solution and binding energies by up to 0.07 eV (6%) in eight cases, harder datasets at 600 eV by up to 0.04 eV (1%) in six, and a self-consistent density moved five solution energies by up to 0.03 eV (1%). Seventeen metals' vacancies were within 3% of a second program's. The fine mesh's own correction can be 0.6 eV (20 to 60%), so the other methods, which borrow it, aren't wholly independent. The cell's size wasn't tested. Relaxation volumes come from the coarse mesh, and were up to 12% off for five interstitials, and probably about 20% for copper's vacancy, though one doubtful test gave 50%.", "doubts": ["Some of these results are doubtful; see the notes after them."], "host": {"name": "RhSi", "structure": "MnP type", "space_group": "Pnma (62)", "r²SCAN lattice constants, Å": [5.548, 3.093, 6.38], "r²SCAN bulk modulus, under a uniform stretch with no relaxation, GPa": 228, "supercell": "96 sites, about 11 Å or more from their images", "formation energy, eV per atom": {"r²SCAN": -0.84, "r²SCAN+rVV10": -0.85, "PBEsol": -0.89, "RPBE": -0.8}, "r²SCAN mean Bader charges, e": {"Rh": -0.83, "Si": 0.83}}, "forms": {"as an interstitial": {"solution energy, eV": {"from Br₂ gas": {"static": {"r²SCAN": 5.57, "r²SCAN+rVV10": 5.48, "PBEsol": 5.66, "RPBE": 5.74}, "with zero-point energies": {"r²SCAN": 5.59, "r²SCAN+rVV10": 5.5, "PBEsol": 5.68, "RPBE": 5.76}}, "from HBr, leaving H₂": {"static": {"r²SCAN": 6.11, "r²SCAN+rVV10": 6.01, "PBEsol": 6.19, "RPBE": 6.22}, "with zero-point energies": {"r²SCAN": 6.11, "r²SCAN+rVV10": 6.02, "PBEsol": 6.19, "RPBE": 6.22}}}, "agreement": "r²SCAN, r²SCAN+rVV10, PBEsol and RPBE put the static solution energy from Br₂ gas from 5.48 to 5.74 eV, a spread of 5% of r²SCAN's value.", "log₁₀ of the solubility in this form": {"under Br₂": {"100 °C": {"r²SCAN": -80.3, "r²SCAN+rVV10": -79.1, "PBEsol": -81.5, "RPBE": -82.6}, "400 °C": {"r²SCAN": -46.5, "r²SCAN+rVV10": -45.9, "PBEsol": -47.2, "RPBE": -47.8}, "800 °C": {"r²SCAN": -30.8, "r²SCAN+rVV10": -30.4, "PBEsol": -31.2, "RPBE": -31.6}}, "under HBr and H₂": {"100 °C": {"r²SCAN": -88.0, "r²SCAN+rVV10": -86.7, "PBEsol": -89.0, "RPBE": -89.5}, "400 °C": {"r²SCAN": -51.0, "r²SCAN+rVV10": -50.3, "PBEsol": -51.6, "RPBE": -51.8}, "800 °C": {"r²SCAN": -33.7, "r²SCAN+rVV10": -33.3, "PBEsol": -34.1, "RPBE": -34.2}}}, "r²SCAN's lowest form": {"form": "The guest is on a site of Si, 0.07 Å from its centre. Site with no atom of its own within 0.7 Å: Si (2.6 Å from the guest). An atom of Si (3.2 Å from the guest) lies off the sites, or shares one. An atom of Si (3.6 Å from the guest) lies off the sites, or shares one.", "guest's nearest atoms' distances, Å": {"Rh": [2.51, 2.54, 2.57, 2.63, 2.63, 2.66], "Si": [2.86, 3.14, 3.2, 3.25]}, "guest's Bader charge, e": -0.26, "guest's Bader volume, Å³": 17.2, "quanta of the guest's vibrations, meV": [20, 23, 24], "relaxation volume, Å³": 24.7, "strain energy of the fixed cell, eV": 0.33, "atoms around the guest (x y z from it, Å)": "Rh 1.82 0.07 -1.73; Rh -1.02 1.74 1.54; Rh -1.02 -1.62 1.72; Rh -1.05 0.25 -2.40; Rh 1.83 -1.64 0.96; Rh 1.78 1.74 0.93; Si -2.09 1.80 -0.74; Si 0.21 -3.13 0.03; Si -2.48 -1.33 -1.51; Si 0.04 3.25 -0.02"}, "other low forms": [{"static energy over that form, eV": {"r²SCAN": 0.08, "r²SCAN+rVV10": 0.08, "PBEsol": 0.06, "RPBE": 0.05}, "in r²SCAN": {"form": "The guest is on a site of Si, 0.09 Å from its centre. Site with no atom of its own within 0.7 Å: Si (2.6 Å from the guest). An atom of Si (3.4 Å from the guest) lies off the sites, or shares one. An atom of Si (3.4 Å from the guest) lies off the sites, or shares one.", "guest's nearest atoms' distances, Å": {"Rh": [2.5, 2.55, 2.58, 2.61, 2.65, 2.71], "Si": [2.83, 3.14, 3.24]}, "guest's Bader charge, e": -0.26, "guest's Bader volume, Å³": 17.5, "quanta of the guest's vibrations, meV": [19, 23, 23], "relaxation volume, Å³": 24.6, "strain energy of the fixed cell, eV": 0.33, "atoms around the guest (x y z from it, Å)": "Rh 1.85 0.12 -1.69; Rh -1.00 1.73 1.59; Rh -1.00 -1.61 1.74; Rh -0.97 0.44 -2.38; Rh 1.85 -1.62 0.99; Rh 1.82 1.75 0.97; Si -2.07 1.79 -0.71; Si 0.23 -3.13 0.06; Si 0.07 3.24 0.02; Si -2.20 -1.42 -2.21; Si -2.11 -2.71 0.04"}}]}, "at the Rh vacancy": {"lone vacancy's formation energy, eV": {"r²SCAN": 2.95, "r²SCAN+rVV10": 3.01, "PBEsol": 2.87, "RPBE": 2.73}, "solution energy, with the making of the vacancy, eV": {"from Br₂ gas": {"static": {"r²SCAN": 5.14, "r²SCAN+rVV10": 5.03, "PBEsol": 4.79, "RPBE": 5.09}, "with zero-point energies": {"r²SCAN": 5.17, "r²SCAN+rVV10": 5.05, "PBEsol": 4.82, "RPBE": 5.12}}, "from HBr, leaving H₂": {"static": {"r²SCAN": 5.68, "r²SCAN+rVV10": 5.56, "PBEsol": 5.33, "RPBE": 5.57}, "with zero-point energies": {"r²SCAN": 5.69, "r²SCAN+rVV10": 5.57, "PBEsol": 5.33, "RPBE": 5.58}}}, "binding energy, eV": {"static": {"r²SCAN": 3.38, "r²SCAN+rVV10": 3.46, "PBEsol": 3.73, "RPBE": 3.38}, "with zero-point energies": {"r²SCAN": 3.37, "r²SCAN+rVV10": 3.46, "PBEsol": 3.73, "RPBE": 3.38}}, "agreement": "r²SCAN, r²SCAN+rVV10, PBEsol and RPBE put the static binding energy from 3.38 to 3.73 eV, a spread of 10% of r²SCAN's value.", "log₁₀ of the vacancies per host atom that would trap half of the guests": {"100 °C": {"r²SCAN": -45.5, "r²SCAN+rVV10": -46.7, "PBEsol": -50.3, "RPBE": -45.5}, "400 °C": {"r²SCAN": -25.1, "r²SCAN+rVV10": -25.8, "PBEsol": -27.7, "RPBE": -25.1}, "800 °C": {"r²SCAN": -15.6, "r²SCAN+rVV10": -16.0, "PBEsol": -17.3, "RPBE": -15.6}}, "in r²SCAN": {"form": "The guest is on a site of Rh, 0.62 Å from its centre.", "guest's nearest atoms' distances, Å": {"Si": [2.37, 2.37, 2.67, 2.81, 3.01, 3.01], "Rh": [2.46]}, "guest's Bader charge, e": -0.67, "guest's Bader volume, Å³": 19.1, "quanta of the guest's vibrations, meV": [22, 24, 25], "relaxation volume, Å³": 13.7, "strain energy of the fixed cell, eV": 0.1, "atoms around the guest (x y z from it, Å)": "Si -0.67 1.92 1.22; Si -0.67 -1.92 1.22; Rh -2.46 0.00 0.04; Si 1.64 0.00 2.11; Si -1.51 0.00 -2.36; Si 2.15 -1.58 -1.39; Si 2.15 1.58 -1.39; Rh 3.16 0.00 0.17; Rh 0.41 -3.23 -0.49; Rh 0.41 3.23 -0.49; Rh 0.35 1.56 -3.02; Rh 0.35 -1.56 -3.02"}}, "at the Si vacancy": {"lone vacancy's formation energy, eV": {"r²SCAN": 3.05, "r²SCAN+rVV10": 3.2, "PBEsol": 3.27, "RPBE": 2.77}, "solution energy, with the making of the vacancy, eV": {"from Br₂ gas": {"static": {"r²SCAN": 3.36, "r²SCAN+rVV10": 3.24, "PBEsol": 3.37, "RPBE": 3.64}, "with zero-point energies": {"r²SCAN": 3.38, "r²SCAN+rVV10": 3.26, "PBEsol": 3.4, "RPBE": 3.66}}, "from HBr, leaving H₂": {"static": {"r²SCAN": 3.9, "r²SCAN+rVV10": 3.77, "PBEsol": 3.9, "RPBE": 4.12}, "with zero-point energies": {"r²SCAN": 3.9, "r²SCAN+rVV10": 3.77, "PBEsol": 3.91, "RPBE": 4.12}}}, "binding energy, eV": {"static": {"r²SCAN": 5.26, "r²SCAN+rVV10": 5.44, "PBEsol": 5.56, "RPBE": 4.87}, "with zero-point energies": {"r²SCAN": 5.26, "r²SCAN+rVV10": 5.44, "PBEsol": 5.56, "RPBE": 4.87}}, "agreement": "r²SCAN, r²SCAN+rVV10, PBEsol and RPBE put the static binding energy from 4.87 to 5.56 eV, a spread of 13% of r²SCAN's value.", "log₁₀ of the vacancies per host atom that would trap half of the guests": {"100 °C": {"r²SCAN": -70.9, "r²SCAN+rVV10": -73.5, "PBEsol": -75.0, "RPBE": -65.7}, "400 °C": {"r²SCAN": -39.2, "r²SCAN+rVV10": -40.6, "PBEsol": -41.4, "RPBE": -36.3}, "800 °C": {"r²SCAN": -24.5, "r²SCAN+rVV10": -25.4, "PBEsol": -25.9, "RPBE": -22.7}}, "in r²SCAN": {"form": "The guest is on a site of Si, 0.12 Å from its centre.", "guest's nearest atoms' distances, Å": {"Rh": [2.51, 2.56, 2.56, 2.58, 2.58, 2.65], "Si": [2.86, 2.86, 3.2, 3.2]}, "guest's Bader charge, e": -0.26, "guest's Bader volume, Å³": 16.6, "quanta of the guest's vibrations, meV": [21, 22, 25], "relaxation volume, Å³": 8.6, "strain energy of the fixed cell, eV": 0.04, "atoms around the guest (x y z from it, Å)": "Rh 1.73 0.00 -1.82; Rh -1.13 1.73 1.51; Rh -1.13 -1.73 1.51; Rh 1.69 1.74 0.88; Rh 1.69 -1.74 0.88; Rh -1.11 0.00 -2.41; Si -2.20 -1.62 -0.85; Si -2.20 1.62 -0.85; Si -0.07 -3.20 -0.10; Si -0.07 3.20 -0.10"}}}, "notes_on_the_results": {"doubts": ["In the lowest interstitial at least one of the host's atoms has left its own site, which may take a high barrier. The values assume that such an atom stays near, though it may go off altogether and leave the guest with a vacancy.", "The fixed cell holds 0.33 eV of strain with the lowest interstitial, and in a larger one its energy would probably be lower by half of that or more."]}, "run_times": ["a perfect crystal, relaxed in r²SCAN in VASP, 4 runs (1 to 8 atoms): 74 to 798 s each on 32 vCPUs (AMD EPYC, Intel Xeon).", "a perfect crystal, relaxed in PBEsol in VASP, 3 runs (1 to 8 atoms): 35 to 871 s each on 32 vCPUs (AMD EPYC).", "a perfect crystal, relaxed in RPBE in VASP, 3 runs (1 to 8 atoms): 33 to 581 s each on 32 vCPUs (AMD EPYC, Intel Xeon).", "a perfect crystal, relaxed in r²SCAN+rVV10 in VASP, 3 runs (1 to 8 atoms): 77 to 952 s each on 32 vCPUs (AMD EPYC).", "a reference gas, relaxed in r²SCAN in VASP, with its vibrations, 3 runs (2 atoms): 171 to 225 s each on 16 vCPUs (AMD EPYC).", "a reference gas, relaxed in PBEsol in VASP, with its vibrations, 3 runs (2 atoms): 78 to 195 s each on 16 vCPUs (AMD EPYC).", "a reference gas, relaxed in RPBE in VASP, with its vibrations, 3 runs (2 atoms): 80 to 177 s each on 16 vCPUs (AMD EPYC).", "a reference gas, relaxed in r²SCAN+rVV10 in VASP, with its vibrations, 3 runs (2 atoms): 389 to 766 s each on 16 vCPUs (AMD EPYC).", "single points in r²SCAN and r²SCAN+rVV10 in VASP, with Bader charges by critic2, and r²SCAN's levels on the fine mesh, 13 runs (95 to 97 atoms): 2,313 to 9,684 s each on 32 vCPUs (AMD EPYC, Intel Xeon).", "a PBEsol single point in VASP, on the coarse mesh, 13 runs (95 to 97 atoms): 358 to 806 s each on 16 vCPUs (AMD EPYC, Intel Xeon).", "a RPBE single point in VASP, on the coarse mesh, 13 runs (95 to 97 atoms): 431 to 739 s each on 16 vCPUs (AMD EPYC, Intel Xeon).", "a search for forms and paths with the learned potential PET-OMat-S 1.0, which only proposes structures (97 atoms): 981 s on 8 vCPUs (AMD EPYC).", "a search for forms and paths with the learned potential PET-MAD-S 1.6, which only proposes structures (97 atoms): 2,358 s on 8 vCPUs (AMD EPYC).", "the choice of the next runs, with any further paths from the learned potential PET-OMat-S 1.0, 18 runs: 2 to 37 s each on 4 vCPUs (AMD EPYC, Intel Xeon).", "a r²SCAN single point in VASP, to screen a proposed structure, 103 runs (95 to 97 atoms): 299 to 761 s each on 16 vCPUs (AMD EPYC, Intel Xeon).", "a r²SCAN relaxation in VASP, with the guest's force constants, 6 runs (96 to 97 atoms): 1,165 to 3,278 s each on 32 vCPUs (AMD EPYC, Intel Xeon).", "a r²SCAN search for a saddle in VASP, with the guest's force constants and a descent to its ends, 8 runs (97 atoms): 1,859 to 7,897 s each on 32 vCPUs (AMD EPYC).", "a r²SCAN search for a saddle in VASP, from an elastic band, with the guest's force constants and a descent to its ends (97 atoms): 13,656 s on 32 vCPUs (AMD EPYC).", "PBEsol single points in VASP, with and without spin, 4 runs (96 to 97 atoms): 883 to 1,500 s each on 16 vCPUs (AMD EPYC, Intel Xeon).", "a search for single sites' forms with the learned potential PET-MAD-S 1.6, which only proposes structures, 2 runs (95 atoms): 319 to 357 s each on 4 vCPUs (AMD EPYC).", "a search for single sites' forms with the learned potential PET-OMat-S 1.0, which only proposes structures, 2 runs (95 atoms): 219 to 347 s each on 4 vCPUs (AMD EPYC).", "a r²SCAN relaxation in VASP, 2 runs (95 atoms): 449 to 1,461 s each on 32 vCPUs (AMD EPYC, Intel Xeon).", "a search for the guest's forms at a vacancy with the learned potential PET-OMat-S 1.0, which only proposes structures, 4 runs (96 atoms): 150 to 329 s each on 8 vCPUs (AMD EPYC).", "a search for the guest's forms at a vacancy with the learned potential PET-MAD-S 1.6, which only proposes structures, 2 runs (96 atoms): 220 to 248 s each on 8 vCPUs (AMD EPYC)."]}